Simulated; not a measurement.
{"material": "P6₃/mmc Mg(10-10) on Pmn2₁ Cu₂HgSiSe₄(110)", "family": "metals on semiconductors and insulators", "design": {"substrate": "Cu2HgSiSe4", "film": "Mg", "fit": 1}, "method": "One abrupt interface between two stoichiometric slabs in vacuum, at 0 K, with the film strained to the substrate. Indices are on the axes of each space group's standard setting. Each crystal was relaxed beforehand in r²SCAN+rVV10 in VASP. The learned potential PET-MAD ranked its faces and endings, and with D3 chose the arrangement, and but for magnetic metals and some other magnets set the film's thinning and inner displacements and each slab's far face, which DFT holds as they are. r²SCAN+rVV10 in our DFT code (PAW, 480 eV, dipole correction) relaxed up to 6 Å on each side of the interface, and the same atoms of each slab alone, for up to three pairs of endings. The values are those of the pair with the highest work of separation less the cost of its two cuts, which is the potential's less what the bare slabs gain in DFT. Band edges are those of the unstrained bulk crystals in HSE06, plus any spin–orbit shift from r²SCAN in VASP, lined up by the atoms' potentials in each slab's middle, and followed to the interface along any field there.", "check_against_measurements": {"summary": "The barriers were compared with published measurements on 249 pairs, whatever face was measured and with a pair's two barriers related by its measured gap, and were 0.45 eV off for electrons and 0.53 for holes (root mean square), with the largest misses on wide gaps. Their differences between two substrates under one metal beat predicting none, though for electrons only narrowly without the gaps of over 5 eV, but those between two metals on one substrate didn't: they were 0.44 eV off against 0.38, though 70% of those measured at 0.2 eV or more had the right sign. The works were compared with those of 62 pairs, mostly from liquid drops on ceramics or glass and then raised by 28% (the median by which the solid metals' calculated surface energies exceed their liquids' measured surface tensions), and were 0.76 J/m² too high on average, most of all on nitrides, SiC and diamond, and their differences were worse than predicting none (1.04 against 0.54 J/m²). The dipole is unchecked. Where two metals' barriers were calculated to differ by 0.65 eV or more, the measured difference was typically a third of that, so a ranking of metals is the calculation's, and may not hold in real contacts. The 25 electron barriers that were calculated at 0.6 eV or less, with 1.5 eV or more for holes, were 0.5 eV too low on average. About a fifth of the library was added after this comparison: most of its magnets, ordered alloys and semimetals, every crystal of over 24 atoms, and those with Pr, Nd or a noble gas. Eleven electron barriers with those metals, seven of them Cr's, were then 0.77 eV off, or 0.43 without Cr on BN, which was 2.2 eV too low. Three more were stopped unfinished.", "properties": {"electron barrier": {"bar": "missed, with an error in a change of substrate of 0.63 eV, against a bar of 0.40 and 1.31 for predicting no change", "least_change_taken_as_resolved": "0.65 eV"}, "hole barrier": {"bar": "missed, with an error in a change of substrate of 0.80 eV, against a bar of 0.40 and 1.71 for predicting no change", "least_change_taken_as_resolved": "0.8 eV"}}, "failed": {"a barrier's change between two metals on one substrate": "an error of 0.44 eV, against a bar of 0.40 and 0.38 for predicting no change", "work of separation": "an error in a change of 1.04 J/m², against a bar of 0.45 and 0.54 for predicting no change"}}, "known_limit": "Against measurements of liquid metals on crystals with a gap, this method's works of separation did worse than predicting no change. They are those of ideal, clean faces, and can be many times the measured ones, above all on diamond, SiC and nitrides.", "warnings": ["Spin–orbit coupling may close or invert Cu₂HgSiSe₄'s gap, which these edges don't allow for, so they may be out by a few tenths of an eV.", "Nothing tests how far the two crystals would react in time, or whether this interface could be grown. Other faces, endings or oxygen contents can give very different values."], "caution": "Some of these results are doubtful; see the notes after them.", "substrate": {"formula": "Cu2HgSiSe4", "space_group": "Pmn2_1", "lattice_lengths_A": [8.003, 6.772, 6.574], "face": "(110)", "cells_in_the_ending": 1, "outer_planes_before_relaxing": "HgSe, CuSe at 0.4 Å, CuSe at 1.3 Å, SiSe at 1.8 Å", "on_the_relaxed_bare_face": "each element's outermost atom lies at a depth of 0.0 Å for Se, 0.7 Å for Hg, 1.1 Å for Cu and 1.7 Å for Si", "hse06_gap_eV": 1.04, "r2scan_rvv10_gap_without_spin_orbit_coupling_eV": 0.31, "spin_orbit_coupling_included": true, "bare_ionisation_energy_eV": 5.37, "bare_electron_affinity_eV": 4.33}, "film": {"formula": "Mg", "space_group": "P6_3/mmc", "lattice_lengths_A": [3.142, 3.142, 5.236], "face": "(10-10)", "cells_in_the_ending": 1, "outer_planes_before_relaxing": "Mg, Mg at 0.9 Å, Mg at 2.7 Å", "note": "The lattice lengths are the unstrained crystal's, and the bare levels the strained film's.", "bare_work_function_eV": 3.66}, "fit": "4 cells of Mg(10-10) on 1 of Cu₂HgSiSe₄(110), with [1-210] along [001], in 68.9 Å² and 120 atoms; the film is strained by +4.6% and +0.1% in the plane and −2.0% along its normal", "values": {"electron_barrier_eV": -0.1, "hole_barrier_eV": 1.14, "work_of_separation_J_per_m2": 0.94, "shortest_distance_across_A": 2.56, "interface_dipole_eV": -0.58}, "standard_errors": {"electron_barrier_eV": 0.2, "hole_barrier_eV": 0.2, "interface_dipole_eV": 0.2}, "definitions": {"electron_barrier_eV": "The substrate's conduction edge less the Fermi level.", "hole_barrier_eV": "The Fermi level less the substrate's valence edge.", "work_of_separation_J_per_m2": "The energy to part the interface into two relaxed slabs, with the film still strained.", "shortest_distance_across_A": "The shortest distance between an atom of the substrate and one of the film.", "interface_dipole_eV": "How far joining raises the film's levels against the substrate's, from where a common vacuum level puts them.", "standard_errors": "Rough allowances for tied endings, a field in a slab, charge in r²SCAN's bands or a semimetal's gap on the k-mesh. They aren't statistical, and leave out the method's own error."}, "search": ["the learned potential PET-MAD, with D3's dispersion, relaxed 32 placings, and has a work of separation of 1.02 J/m² for this one", "Cu₂HgSiSe₄ ends, before relaxing and in one cell of its face, in HgSe, CuSe at 0.4 Å, CuSe at 1.3 Å, SiSe at 1.8 Å", "Mg ends, before relaxing and in one cell of its face, in Mg, Mg at 0.9 Å, Mg at 2.7 Å"], "other_endings": [], "bonding": "shortest distance across 2.56 Å (Mg–Se, the film's atom first); contacts within 1.17 times their covalent radii and 0.7 Å of both atoms' shortest: Mg–Se 10.2 per nm² at 2.56–3.03 Å, Mg–Hg 5.8 per nm² at 2.58–2.97 Å, Mg–Cu 7.3 per nm² at 2.62–2.85 Å", "structure": {"cell_A": [[6.574, 0.0, 0.0], [0.0, 10.484, 0.0], [0.0, 0.0, 51.2]], "symbols": "Hg Se Cu Se Cu Se Si Se Se Si Se Cu Se Cu Se Hg Hg Se Cu Se Cu Se Si Se Se Si Se Cu Se Cu Se Hg Hg Se Cu Se Cu Se Si Se Se Si Se Cu Se Cu Se Hg Hg Se Cu Se Cu Se Si Se Se Si Se Cu Se Cu Se Hg Hg Se Cu Se Cu Se Si Se Se Si Se Cu Se Cu Se Hg Mg Mg Mg Mg Mg Mg Mg Mg Mg Mg Mg Mg Mg Mg Mg Mg Mg Mg Mg Mg Mg Mg Mg Mg Mg Mg Mg Mg Mg Mg Mg Mg Mg Mg Mg Mg Mg Mg Mg Mg", "substrate_atoms": 80, "positions_from_the_learned_potential_A": [[6.31, 10.17, 7.38], [3.85, 9.75, 6.73], [3.16, 1.23, 7.81], [0.99, 1.95, 7.24], [6.24, 6.21, 8.62], [4.08, 6.26, 7.83], [3.35, 8.3, 8.43], [1.03, 8.16, 8.51], [4.4, 2.77, 9.07], [0.1, 2.55, 9.26], [1.03, 4.6, 9.62], [3.46, 4.91, 9.67], [4.19, 9.03, 10.46], [0.02, 9.26, 10.4], [0.64, 1.05, 10.93], [3.31, 1.07, 10.87], [6.56, 5.49, 11.92], [3.91, 5.48, 11.93], [3.29, 7.77, 12.31], [0.91, 8.0, 12.34], [0.01, 1.87, 13.08], [4.2, 1.94, 13.31], [3.34, 4.05, 13.63], [1.05, 3.91, 13.79], [4.33, 8.8, 14.2], [0.05, 8.66, 14.36], [0.91, 0.29, 14.68], [3.29, 0.35, 14.91], [4.2, 4.71, 15.65], [0.01, 4.94, 15.68], [0.62, 7.23, 16.06], [3.28, 7.22, 16.07], [6.56, 1.12, 17.09], [3.91, 1.11, 17.1], [3.29, 3.39, 17.48], [0.91, 3.63, 17.51], [0.01, 7.98, 18.25], [4.2, 8.05, 18.48], [3.34, 10.15, 18.8], [1.05, 10.01, 18.96], [4.33, 4.43, 19.37], [0.05, 4.29, 19.53], [0.91, 6.4, 19.85], [3.29, 6.46, 20.08], [4.2, 0.33, 20.82], [0.01, 0.57, 20.85], [0.62, 2.85, 21.23], [3.28, 2.84, 21.24], [6.56, 7.23, 22.26], [3.91, 7.22, 22.27], [3.29, 9.5, 22.65], [0.91, 9.74, 22.68], [0.01, 3.61, 23.42], [4.2, 3.67, 23.65], [3.34, 5.78, 23.97], [1.05, 5.64, 24.13], [4.33, 0.06, 24.54], [0.05, 10.4, 24.7], [0.91, 2.02, 25.02], [3.29, 2.09, 25.25], [4.2, 6.44, 25.99], [0.01, 6.68, 26.02], [0.59, 8.99, 26.46], [3.23, 8.93, 26.34], [6.54, 2.73, 27.44], [3.88, 2.7, 27.49], [3.27, 4.98, 27.65], [0.93, 5.3, 27.76], [0.04, 9.86, 28.67], [4.21, 9.74, 28.81], [3.33, 1.32, 29.24], [1.05, 1.37, 29.54], [4.43, 6.04, 29.47], [0.12, 6.07, 29.73], [0.87, 8.19, 30.26], [3.25, 8.08, 30.19], [4.36, 2.02, 31.19], [6.55, 0.9, 31.7], [0.98, 4.78, 31.46], [3.69, 6.18, 32.01], [1.52, 0.71, 44.47], [6.45, 3.33, 43.84], [6.45, 0.71, 41.85], [4.81, 3.33, 41.12], [1.52, 0.71, 39.21], [6.45, 3.33, 38.4], [6.44, 0.72, 36.54], [4.79, 3.28, 35.72], [1.45, 0.72, 33.82], [6.32, 3.24, 33.08], [1.52, 5.95, 44.47], [6.45, 8.57, 43.84], [6.45, 5.95, 41.85], [4.81, 8.57, 41.12], [1.52, 5.95, 39.21], [6.45, 8.57, 38.4], [6.52, 5.94, 36.64], [4.84, 8.61, 35.71], [1.5, 6.05, 33.87], [6.43, 8.72, 32.72], [4.81, 0.71, 44.47], [3.17, 3.33, 43.84], [3.16, 0.71, 41.85], [1.52, 3.33, 41.12], [4.81, 0.71, 39.21], [3.17, 3.33, 38.4], [3.14, 0.7, 36.47], [1.52, 3.36, 35.67], [4.79, 0.67, 33.74], [3.08, 3.44, 32.98], [4.81, 5.95, 44.47], [3.17, 8.57, 43.84], [3.16, 5.95, 41.85], [1.52, 8.57, 41.12], [4.81, 5.95, 39.21], [3.17, 8.57, 38.4], [3.15, 5.97, 36.59], [1.47, 8.59, 35.65], [4.96, 5.93, 34.23], [3.14, 8.7, 33.05]], "relaxed_positions_A": [[6.31, 10.17, 7.38], [3.85, 9.75, 6.73], [3.16, 1.23, 7.81], [0.99, 1.95, 7.24], [6.24, 6.21, 8.62], [4.08, 6.26, 7.83], [3.35, 8.3, 8.43], [1.03, 8.16, 8.51], [4.4, 2.77, 9.07], [0.1, 2.55, 9.26], [1.03, 4.6, 9.62], [3.46, 4.91, 9.67], [4.19, 9.03, 10.46], [0.02, 9.26, 10.4], [0.64, 1.05, 10.93], [3.31, 1.07, 10.87], [6.56, 5.49, 11.92], [3.91, 5.48, 11.93], [3.29, 7.77, 12.31], [0.91, 8.0, 12.34], [0.01, 1.87, 13.08], [4.2, 1.94, 13.31], [3.34, 4.05, 13.63], [1.05, 3.91, 13.79], [4.33, 8.8, 14.2], [0.05, 8.66, 14.36], [0.91, 0.29, 14.68], [3.29, 0.35, 14.91], [4.2, 4.71, 15.65], [0.01, 4.94, 15.68], [0.62, 7.23, 16.06], [3.28, 7.22, 16.07], [6.56, 1.12, 17.09], [3.91, 1.11, 17.1], [3.29, 3.39, 17.48], [0.91, 3.63, 17.51], [0.01, 7.98, 18.25], [4.2, 8.05, 18.48], [3.34, 10.15, 18.8], [1.05, 10.01, 18.96], [4.33, 4.43, 19.37], [0.05, 4.29, 19.53], [0.91, 6.4, 19.85], [3.29, 6.46, 20.08], [4.2, 0.33, 20.82], [0.01, 0.57, 20.85], [0.62, 2.85, 21.23], [3.28, 2.84, 21.24], [6.56, 7.23, 22.26], [3.91, 7.22, 22.27], [3.29, 9.5, 22.65], [0.91, 9.74, 22.68], [0.01, 3.61, 23.42], [4.2, 3.67, 23.65], [3.34, 5.78, 23.97], [1.05, 5.64, 24.13], [4.33, 0.06, 24.54], [0.05, 10.4, 24.7], [0.91, 2.02, 25.02], [3.29, 2.09, 25.25], [4.2, 6.44, 25.99], [0.01, 6.68, 26.02], [0.61, 8.99, 26.44], [3.26, 8.95, 26.4], [6.57, 2.74, 27.49], [3.91, 2.72, 27.45], [3.29, 4.99, 27.7], [0.94, 5.3, 27.74], [0.04, 9.85, 28.64], [4.22, 9.74, 28.81], [3.34, 1.34, 29.21], [1.06, 1.34, 29.54], [4.43, 6.08, 29.48], [0.12, 6.07, 29.73], [0.86, 8.19, 30.2], [3.27, 8.12, 30.27], [4.4, 2.05, 31.15], [6.51, 0.89, 31.72], [1.02, 4.75, 31.41], [3.67, 6.2, 32.05], [1.53, 0.69, 44.59], [6.46, 3.31, 43.96], [6.46, 0.69, 41.97], [4.82, 3.31, 41.24], [1.53, 0.69, 39.33], [6.46, 3.31, 38.53], [6.47, 0.7, 36.63], [4.81, 3.26, 35.8], [1.44, 0.74, 33.87], [6.36, 3.27, 33.1], [1.53, 5.93, 44.59], [6.46, 8.55, 43.96], [6.46, 5.93, 41.97], [4.82, 8.55, 41.24], [1.53, 5.93, 39.33], [6.46, 8.55, 38.53], [6.51, 5.92, 36.73], [4.85, 8.59, 35.78], [1.48, 6.05, 33.87], [6.4, 8.7, 32.72], [4.82, 0.69, 44.59], [3.18, 3.31, 43.96], [3.17, 0.69, 41.97], [1.53, 3.31, 41.24], [4.82, 0.69, 39.33], [3.18, 3.31, 38.53], [3.14, 0.69, 36.57], [1.55, 3.35, 35.73], [4.81, 0.68, 33.79], [3.13, 3.44, 33.0], [4.82, 5.93, 44.59], [3.18, 8.55, 43.96], [3.17, 5.93, 41.97], [1.53, 8.55, 41.24], [4.82, 5.93, 39.33], [3.18, 8.55, 38.53], [3.15, 5.96, 36.68], [1.48, 8.57, 35.69], [4.95, 5.91, 34.27], [3.13, 8.74, 33.02]], "largest_force_eV_per_A": 0.018}, "notes_on_the_results": {"warnings": ["The Fermi level has reached r²SCAN's own conduction band, whose carriers hold it back, so the barriers are less sure. The edges are read just behind the relaxed atoms.", "A negative barrier's size isn't reliable, since the edges were corrected after the charge had settled, and the k-mesh misses the band's extremum. It means that there is little or no barrier, and that the other is about the gap.", "The joined cell has rearranged, moving an atom of Hg in Cu₂HgSiSe₄ by 1.7 Å, and another search could end elsewhere.", "The crystals have begun to react or mix, and the values include that. These atoms have lost at least half of their shortest bonds to their own crystal, and are bonded to the other: 1 Se of Cu₂HgSiSe₄ (from Cu to Mg)."]}, "run_times": ["structure search with the learned potential PET-MAD and D3 (120 atoms): 239 s on 16 vCPUs (AMD EPYC).", "r²SCAN+rVV10 potentials and edges of a bulk crystal in our DFT code (16 atoms): 11 s on 16 vCPUs (AMD EPYC).", "HSE06 band edges of a bulk crystal in our DFT code (16 atoms): 12 s on 16 vCPUs (AMD EPYC).", "r²SCAN+rVV10 relaxation of a slab in our DFT code, 3 runs (40 to 120 atoms): 47 to 652 s each on 16 vCPUs (AMD EPYC).", "r²SCAN+rVV10 single point of a slab in our DFT code, 3 runs (40 to 120 atoms): 21 to 289 s each on 16 vCPUs (AMD EPYC)."]}